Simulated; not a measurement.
{"material": "R-3 BaSnF₆(01-12) on F-43m CdS(110)", "family": "junctions of semiconductors and insulators", "design": {"substrate": "CdS F-43m", "film": "BaSnF6", "fit": 1}, "method": "One abrupt interface between two stoichiometric slabs in vacuum, at 0 K, with the film strained to the substrate. Indices are on the axes of each space group's standard setting. Each crystal was relaxed beforehand in r²SCAN+rVV10 in VASP. The learned potential PET-MAD ranked its faces and endings, and with D3 chose the arrangement, and but for magnetic metals and some other magnets set the film's thinning and inner displacements and each slab's far face, which DFT holds as they are. r²SCAN+rVV10 in our DFT code (PAW, 480 eV, dipole correction) relaxed up to 6 Å on each side of the interface, and the same atoms of each slab alone, for up to three pairs of endings. The values are those of the pair with the highest work of separation less the cost of its two cuts, which is the potential's less what the bare slabs gain in DFT. Band edges are those of the unstrained bulk crystals in HSE06, plus any spin–orbit shift from r²SCAN in VASP, lined up by the atoms' potentials in each slab's middle, and followed to the interface along any field there.", "check_against_measurements": {"summary": "The valence offsets were compared with published measurements on 103 pairs, whatever face was measured, and the conduction offsets on 40, many of them derived from measured gaps. They were 0.91 and 0.93 eV off (root mean square). Half of the valence offsets were within 0.38 eV, but 19 missed by over 1 eV, and the worst by 3.9 eV. Sorted afterwards, those with a face that is said to be made neutral by a partly filled plane, or with a warning of a field, did no better than predicting no change, and those with a gap of over 6 eV were about 1.2 eV off. The work and the dipole are unchecked. About a fifth of the library was added after this comparison: most of its magnets, ordered alloys and semimetals, every crystal of over 24 atoms, and those with Pr, Nd or a noble gas.", "properties": {"valence offset": {"bar": "missed, with a mean error in a change of 0.92 eV, against a bar of 0.35 and 1.76 for predicting no change", "least_change_taken_as_resolved": "0.95 eV"}, "conduction offset": {"bar": "missed, with a mean error in a change of 0.70 eV, against a bar of 0.35 and 1.42 for predicting no change", "least_change_taken_as_resolved": "0.95 eV"}}}, "known_limit": "Our DFT code often warns that a k-mesh, which is shifted off Γ, lacks the crystal's symmetry. For 107 bulk crystals with that warning, the HSE06 gaps were within 0.1 eV of VASP's. Its effect on the slabs is untested.", "warnings": ["Nothing tests how far the two crystals would react in time, or whether this interface could be grown. Other faces, endings or oxygen contents can give very different values."], "caution": "Some of these results are doubtful; see the notes after them.", "substrate": {"formula": "CdS", "space_group": "F-43m", "lattice_lengths_A": [5.862, 5.862, 5.862], "face": "(110)", "cells_in_the_ending": 1, "outer_planes_before_relaxing": "CdS, CdS at 2.1 Å", "on_the_relaxed_bare_face": "each element's outermost atom lies at a depth of 0.0 Å for S and 0.7 Å for Cd", "hse06_gap_eV": 2.11, "r2scan_rvv10_gap_without_spin_orbit_coupling_eV": 1.5, "spin_orbit_coupling_included": true, "bare_ionisation_energy_eV": 6.7, "bare_electron_affinity_eV": 4.59}, "film": {"formula": "BaSnF6", "space_group": "R-3", "lattice_lengths_A": [7.32, 7.32, 7.318], "face": "(01-12)", "cells_in_the_ending": 1, "outer_planes_before_relaxing": "F, F at 0.9 Å, F at 1.3 Å, BaSn at 1.8 Å", "on_the_relaxed_bare_face": "each element's outermost atom lies at a depth of 0.0 Å for F, 1.6 Å for Sn and 1.9 Å for Ba", "note": "The lattice lengths are the unstrained crystal's, and the bare levels the strained film's.", "hse06_gap_eV": 7.75, "r2scan_rvv10_gap_without_spin_orbit_coupling_eV": 6.27, "spin_orbit_coupling_included": true, "bare_ionisation_energy_eV": 11.09, "bare_electron_affinity_eV": 3.34}, "fit": "2 cells of BaSnF₆(01-12) on 3 of CdS(110), with [2-1-10] along [1-1-2], in 72.9 Å² and 162 atoms; the film is strained by +4.0% and −1.9% in the plane and −0.9% along its normal", "values": {"valence_offset_eV": -4.07, "conduction_offset_eV": 1.57, "work_of_separation_J_per_m2": 0.56, "shortest_distance_across_A": 2.16, "interface_dipole_eV": 0.33, "alignment": "straddling (type I), with the lower conduction edge in CdS and the higher valence edge in CdS"}, "standard_errors": {}, "definitions": {"valence_offset_eV": "The film's valence edge less the substrate's.", "conduction_offset_eV": "The film's conduction edge less the substrate's.", "work_of_separation_J_per_m2": "The energy to part the interface into two relaxed slabs, with the film still strained.", "shortest_distance_across_A": "The shortest distance between an atom of the substrate and one of the film.", "interface_dipole_eV": "How far joining raises the film's levels against the substrate's, from where a common vacuum level puts them."}, "search": ["the learned potential PET-MAD, with D3's dispersion, relaxed 32 placings, and has a work of separation of 0.57 J/m² for this one", "CdS ends, before relaxing and in one cell of its face, in CdS, CdS at 2.1 Å", "BaSnF₆ ends, before relaxing and in one cell of its face, in F, F at 0.9 Å, F at 1.3 Å, BaSn at 1.8 Å"], "other_endings": [], "bonding": "shortest distance across 2.16 Å (F–Cd, the film's atom first); contacts within 1.17 times their covalent radii and 0.7 Å of both atoms' shortest: F–Cd 1.4 per nm² at 2.16 Å, Sn–S 1.4 per nm² at 2.51 Å, Ba–S 2.7 per nm² at 3.23–3.26 Å", "structure": {"cell_A": [[4.145, 5.862, 0.0], [-8.29, 5.862, 0.0], [0.0, 0.0, 56.0]], "symbols": "Cd S Cd S Cd S Cd S Cd S Cd S Cd S Cd S Cd S Cd S Cd S Cd S Cd S Cd S Cd S Cd S Cd S Cd S Cd S Cd S Cd S Cd S Cd S Cd S Cd S Cd S Cd S Cd S Cd S Cd S Cd S Cd S Cd S F F F Ba Sn F F F F F F Ba Sn F F F F F F Ba Sn F F F F F F Ba Sn F F F F F F Ba Sn F F F F F F Ba Sn F F F F F F Ba Sn F F F F F F Ba Sn F F F F F F Ba Sn F F F F F F Ba Sn F F F F F F Ba Sn F F F F F F Ba Sn F F F", "substrate_atoms": 66, "positions_from_the_learned_potential_A": [[-4.14, 6.3, 8.04], [-2.06, 7.45, 7.39], [-2.07, 8.83, 9.49], [-4.14, 10.28, 9.66], [-4.14, 5.91, 11.73], [-2.07, 7.37, 11.63], [-2.07, 8.79, 13.74], [-4.15, 10.26, 13.74], [-4.15, 5.86, 15.81], [-2.07, 7.33, 15.81], [-2.07, 8.79, 17.88], [-4.15, 10.26, 17.88], [-4.15, 5.86, 19.95], [-2.07, 7.33, 19.95], [-2.07, 8.79, 22.03], [-4.15, 10.26, 22.03], [-4.14, 5.88, 24.1], [-2.04, 7.31, 24.06], [-1.97, 8.82, 26.1], [-4.11, 10.18, 25.96], [-3.98, 6.15, 28.18], [-1.95, 7.58, 28.23], [0.01, 0.44, 8.04], [-6.21, 7.45, 7.39], [2.08, 2.96, 9.49], [0.01, 4.42, 9.66], [0.0, 0.05, 11.73], [-6.21, 7.37, 11.63], [2.07, 2.93, 13.74], [0.0, 4.4, 13.74], [0.0, 0.0, 15.81], [-6.22, 7.33, 15.81], [2.07, 2.93, 17.88], [0.0, 4.4, 17.88], [0.0, 0.0, 19.95], [-6.22, 7.33, 19.95], [2.07, 2.93, 22.03], [0.0, 4.4, 22.03], [-0.04, 0.09, 24.04], [-6.22, 7.35, 24.14], [2.07, 3.0, 26.22], [-0.08, 4.28, 26.1], [-8.25, 5.85, 27.89], [-6.26, 7.37, 28.33], [0.01, 6.3, 8.04], [-2.06, 1.59, 7.39], [-2.07, 2.96, 9.49], [-4.14, 4.42, 9.66], [0.0, 5.91, 11.73], [-2.07, 1.51, 11.63], [-2.07, 2.93, 13.74], [-4.15, 4.4, 13.74], [0.0, 5.86, 15.81], [-2.07, 1.47, 15.81], [-2.07, 2.93, 17.88], [-4.15, 4.4, 17.88], [0.0, 5.86, 19.95], [-2.07, 1.47, 19.95], [-2.07, 2.93, 22.03], [-4.15, 4.4, 22.03], [0.01, 5.84, 24.1], [-2.12, 1.5, 24.11], [-2.19, 2.87, 26.32], [-4.12, 4.51, 26.21], [-0.09, 6.02, 27.87], [2.08, 7.13, 28.2], [-0.24, 8.35, 48.61], [1.22, 4.81, 47.63], [-1.54, 1.66, 47.32], [-1.27, 4.17, 46.67], [-1.23, 8.53, 46.97], [-0.63, 6.7, 46.34], [-3.68, 3.22, 45.98], [-3.09, 5.85, 45.46], [2.11, 5.72, 45.15], [-1.36, 2.42, 44.48], [-0.34, 4.82, 44.14], [0.3, 7.44, 43.73], [-3.83, 5.95, 43.63], [-3.13, 4.16, 43.16], [-2.17, 6.6, 42.78], [-1.49, 9.2, 42.32], [-0.48, 3.07, 41.84], [0.2, 5.67, 41.37], [-2.95, 2.25, 41.01], [-2.28, 4.85, 40.51], [1.87, 6.32, 40.51], [-1.61, 7.46, 40.0], [-4.76, 4.03, 39.64], [0.06, 3.71, 39.18], [1.08, 6.37, 38.7], [-2.39, 3.11, 38.23], [-1.4, 5.55, 37.87], [-0.73, 8.15, 37.37], [-0.72, 3.75, 37.37], [-4.2, 4.89, 36.86], [0.94, 4.4, 36.5], [1.61, 7.0, 36.04], [-1.51, 3.8, 35.56], [-0.84, 6.43, 35.04], [-4.0, 3.0, 34.68], [-3.31, 5.58, 34.21], [0.84, 7.06, 34.23], [1.52, 5.25, 33.74], [-1.61, 1.82, 33.41], [-0.93, 4.48, 32.82], [0.12, 7.15, 32.39], [-3.44, 3.91, 31.9], [-2.36, 6.31, 31.47], [2.49, 5.91, 31.2], [-1.74, 4.48, 31.02], [-1.13, 2.66, 30.75], [-0.12, 5.22, 30.11], [-2.69, 4.52, 29.28], [-4.39, 11.28, 48.61], [-2.92, 7.74, 47.63], [-5.68, 4.59, 47.32], [-5.42, 7.1, 46.67], [2.92, 5.6, 46.97], [-4.78, 9.64, 46.34], [-7.83, 6.15, 45.98], [1.06, 2.92, 45.46], [-2.04, 8.65, 45.15], [-5.5, 5.35, 44.48], [-4.48, 7.75, 44.14], [-3.85, 10.37, 43.73], [0.32, 3.02, 43.63], [-7.27, 7.09, 43.16], [1.98, 3.67, 42.78], [2.65, 6.27, 42.32], [-4.62, 6.0, 41.84], [-3.94, 8.6, 41.37], [-7.09, 5.18, 41.01], [-6.42, 7.78, 40.51], [-2.28, 9.25, 40.51], [2.54, 4.52, 40.0], [-0.61, 1.1, 39.64], [-4.08, 6.64, 39.18], [-3.07, 9.3, 38.7], [-6.53, 6.04, 38.23], [-5.54, 8.48, 37.87], [3.42, 5.22, 37.37], [-4.87, 6.68, 37.37], [-0.05, 1.96, 36.86], [-3.2, 7.33, 36.5], [-2.53, 9.94, 36.04], [-5.66, 6.73, 35.56], [-4.99, 9.34, 35.09], [-8.15, 5.92, 34.69], [0.87, 2.64, 34.18], [-3.32, 9.98, 34.26], [-2.67, 8.18, 33.73], [-5.82, 4.77, 33.37], [-5.18, 7.35, 32.69], [-4.15, 10.05, 32.48], [-7.52, 6.79, 31.74], [1.7, 3.36, 31.3], [-1.85, 8.99, 31.14], [-5.88, 7.43, 30.83], [-5.18, 5.58, 30.43], [-4.11, 8.08, 30.29], [-3.86, 10.74, 29.79]], "relaxed_positions_A": [[-4.14, 6.3, 8.04], [-2.06, 7.45, 7.39], [-2.07, 8.83, 9.49], [-4.14, 10.28, 9.66], [-4.14, 5.91, 11.73], [-2.07, 7.37, 11.63], [-2.07, 8.79, 13.74], [-4.15, 10.26, 13.74], [-4.15, 5.86, 15.81], [-2.07, 7.33, 15.81], [-2.07, 8.79, 17.88], [-4.15, 10.26, 17.88], [-4.15, 5.86, 19.95], [-2.07, 7.33, 19.95], [-2.07, 8.79, 22.03], [-4.15, 10.26, 22.03], [-4.13, 5.87, 24.1], [-2.05, 7.32, 24.07], [-1.98, 8.82, 26.1], [-4.1, 10.2, 25.98], [-4.0, 6.13, 28.21], [-1.96, 7.56, 28.24], [0.01, 0.44, 8.04], [-6.21, 7.45, 7.39], [2.08, 2.96, 9.49], [0.01, 4.42, 9.66], [0.0, 0.05, 11.73], [-6.21, 7.37, 11.63], [2.07, 2.93, 13.74], [0.0, 4.4, 13.74], [0.0, 0.0, 15.81], [-6.22, 7.33, 15.81], [2.07, 2.93, 17.88], [0.0, 4.4, 17.88], [0.0, 0.0, 19.95], [-6.22, 7.33, 19.95], [2.07, 2.93, 22.03], [0.0, 4.4, 22.03], [-0.04, 0.09, 24.02], [-6.21, 7.35, 24.14], [2.08, 3.01, 26.19], [-0.07, 4.28, 26.1], [-8.24, 5.88, 27.91], [-6.26, 7.41, 28.36], [0.01, 6.3, 8.04], [-2.06, 1.59, 7.39], [-2.07, 2.96, 9.49], [-4.14, 4.42, 9.66], [0.0, 5.91, 11.73], [-2.07, 1.51, 11.63], [-2.07, 2.93, 13.74], [-4.15, 4.4, 13.74], [0.0, 5.86, 15.81], [-2.07, 1.47, 15.81], [-2.07, 2.93, 17.88], [-4.15, 4.4, 17.88], [0.0, 5.86, 19.95], [-2.07, 1.47, 19.95], [-2.07, 2.93, 22.03], [-4.15, 4.4, 22.03], [0.01, 5.84, 24.09], [-2.12, 1.5, 24.12], [-2.18, 2.88, 26.31], [-4.12, 4.51, 26.23], [-0.08, 6.02, 27.87], [2.08, 7.16, 28.22], [-0.25, 8.38, 48.58], [1.22, 4.84, 47.6], [-1.54, 1.68, 47.3], [-1.28, 4.2, 46.64], [-1.23, 8.56, 46.94], [-0.64, 6.73, 46.31], [-3.69, 3.24, 45.96], [-3.09, 5.88, 45.43], [2.1, 5.75, 45.12], [-1.36, 2.45, 44.45], [-0.34, 4.85, 44.11], [0.29, 7.47, 43.7], [-3.83, 5.98, 43.6], [-3.13, 4.18, 43.14], [-2.17, 6.63, 42.75], [-1.5, 9.23, 42.29], [-0.48, 3.1, 41.81], [0.2, 5.7, 41.35], [-2.95, 2.28, 40.98], [-2.28, 4.88, 40.48], [1.86, 6.34, 40.48], [-1.61, 7.48, 39.97], [-4.76, 4.06, 39.61], [0.06, 3.73, 39.15], [1.07, 6.39, 38.67], [-2.39, 3.13, 38.21], [-1.4, 5.57, 37.84], [-0.73, 8.18, 37.34], [-0.73, 3.78, 37.34], [-4.2, 4.92, 36.83], [0.94, 4.43, 36.47], [1.61, 7.03, 36.01], [-1.52, 3.83, 35.53], [-0.84, 6.45, 35.03], [-4.01, 3.02, 34.68], [-3.32, 5.61, 34.16], [0.83, 7.09, 34.2], [1.51, 5.28, 33.73], [-1.62, 1.84, 33.4], [-0.91, 4.49, 32.83], [0.1, 7.17, 32.37], [-3.41, 3.91, 31.94], [-2.36, 6.3, 31.5], [2.5, 5.9, 31.2], [-1.73, 4.48, 31.04], [-1.11, 2.66, 30.77], [-0.11, 5.22, 30.12], [-2.71, 4.5, 29.32], [-4.39, 11.31, 48.58], [-2.93, 7.77, 47.6], [-5.69, 4.62, 47.3], [-5.42, 7.13, 46.64], [2.91, 5.63, 46.94], [-4.78, 9.66, 46.31], [-7.83, 6.17, 45.96], [1.05, 2.95, 45.43], [-2.04, 8.68, 45.12], [-5.51, 5.38, 44.45], [-4.49, 7.78, 44.11], [-3.85, 10.4, 43.7], [0.31, 3.04, 43.6], [-7.28, 7.12, 43.14], [1.97, 3.69, 42.75], [2.65, 6.3, 42.29], [-4.63, 6.03, 41.81], [-3.95, 8.63, 41.35], [-7.1, 5.21, 40.98], [-6.43, 7.81, 40.48], [-2.28, 9.28, 40.48], [2.53, 4.55, 39.97], [-0.62, 1.13, 39.61], [-4.09, 6.67, 39.15], [-3.07, 9.32, 38.67], [-6.54, 6.07, 38.21], [-5.55, 8.5, 37.84], [3.41, 5.25, 37.34], [-4.87, 6.71, 37.34], [-0.06, 1.99, 36.83], [-3.21, 7.36, 36.47], [-2.54, 9.96, 36.01], [-5.66, 6.76, 35.53], [-4.99, 9.36, 35.08], [-8.15, 5.94, 34.68], [0.86, 2.66, 34.13], [-3.33, 10.0, 34.23], [-2.67, 8.21, 33.71], [-5.82, 4.77, 33.36], [-5.18, 7.36, 32.71], [-4.15, 10.06, 32.46], [-7.51, 6.8, 31.76], [1.71, 3.36, 31.33], [-1.83, 8.99, 31.12], [-5.87, 7.43, 30.85], [-5.15, 5.58, 30.48], [-4.1, 8.1, 30.36], [-3.84, 10.75, 29.8]], "largest_force_eV_per_A": 0.055}, "notes_on_the_results": {"warnings": ["The joined cell has rearranged, moving an atom of F in BaSnF₆ by 3.0 Å, and another search could end elsewhere.", "The crystals have begun to react or mix, and the values include that. These atoms have lost at least half of their shortest bonds to their own crystal, and are bonded to the other: 1 F of BaSnF₆ (from Sn to Cd)."]}, "run_times": ["structure search with the learned potential PET-MAD and D3 (162 atoms): 339 s on 16 vCPUs (Intel Xeon).", "r²SCAN+rVV10 potentials and edges of a bulk crystal in our DFT code, 2 runs (2 to 8 atoms): 6 to 13 s each on 16 vCPUs (AMD EPYC, Intel Xeon).", "HSE06 band edges of a bulk crystal in our DFT code, 2 runs (2 to 8 atoms): 7 to 8 s each on 16 vCPUs (AMD EPYC, Intel Xeon).", "r²SCAN+rVV10 relaxation of a slab in our DFT code, 3 runs (66 to 162 atoms): 38 to 449 s each on 16 vCPUs (AMD EPYC).", "r²SCAN+rVV10 single point of a slab in our DFT code, 3 runs (66 to 162 atoms): 35 to 271 s each on 16 vCPUs (AMD EPYC)."]}